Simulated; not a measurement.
{"material": "amorphous Al₅₀Si₂₉La₂₁ oxide", "family": "silicate, aluminate and oxynitride glasses", "design": {"Al": 50, "Mg": 0, "Sr": 0, "La": 21, "Y": 0, "Sc": 0, "Ta": 0, "Ti": 0, "nitrogen": 0}, "nominal_atomic_percent": {"Al": 18.9, "Si": 10.96, "La": 7.94, "O": 62.19}, "method": "One small cell of this glass, which a learned potential quenched from the melt. r²SCAN in the DFT code relaxed the atoms without spin, in a cell whose volume the potential had set, and HSE06 was run on the result. A gap lies between a cell's highest filled and lowest empty levels at Γ, so tail and defect states count. The formation energy is from the elements' crystals and O₂ and N₂ molecules, with no correction. The quench is many orders of magnitude faster than any real melt's, and the glass has no hydrogen or pores, so a deposited film may be denser or lighter. This composition may crystallise or unmix when it is really melted.", "check_against_measurements": "None of these values has been checked against measurements.", "atoms_in_the_cell": {"Al": 15, "La": 7, "O": 51, "Si": 9}, "shows_crystalline_order": false, "formation_energy_ev_per_atom": -3.218, "r2scan_gap_ev": 4.473, "hse06_gap_ev": 5.633, "relaxation": {"converged": true, "steps": 5, "energy_change_ev": -0.078, "largest_force_left_ev_per_angstrom": 0.061}, "structure_from_the_learned_potential": {"cubic_cell_side_angstrom": 10.378, "positions_angstrom": {"Al": [[0.149, 1.56, 3.559], [3.795, 0.551, 0.78], [8.391, 0.246, 1.919], [0.085, 3.658, 1.304], [3.225, 7.89, 8.993], [0.114, 7.538, 4.999], [3.626, 3.458, 2.324], [6.743, 0.986, 9.873], [7.785, 7.901, 5.661], [1.734, 0.374, 8.028], [7.376, 3.201, 1.903], [0.599, 1.207, 0.243], [8.41, 0.045, 5.244], [9.407, 9.633, 9.517], [3.718, 6.493, 1.327]], "La": [[8.895, 4.495, 4.642], [1.579, 8.911, 1.996], [5.255, 8.802, 3.672], [2.2, 2.838, 5.632], [2.774, 3.632, 9.471], [4.943, 10.302, 7.428], [9.386, 6.239, 8.07]], "O": [[2.682, 6.717, 2.756], [7.75, 10.051, 9.437], [6.72, 2.021, 8.427], [7.391, 1.562, 1.14], [7.274, 7.464, 7.347], [0.151, 2.865, 4.694], [0.582, 5.884, 4.185], [6.838, 9.547, 5.406], [2.094, 0.282, 0.342], [0.631, 3.001, 10.11], [4.966, 8.031, 8.552], [5.617, 4.799, 4.957], [8.056, 3.923, 6.858], [5.064, 0.457, 9.923], [3.669, 4.774, 1.078], [5.37, 5.638, 7.451], [1.616, 0.638, 3.827], [0.226, 0.475, 8.944], [1.314, 0.396, 6.31], [9.022, 6.518, 5.75], [8.97, 0.672, 3.593], [1.561, 8.589, 4.565], [2.81, 9.38, 8.201], [2.948, 7.685, 0.312], [7.487, 9.172, 2.235], [0.438, 2.013, 1.913], [3.87, 9.786, 2.127], [5.416, 6.873, 1.557], [9.778, 10.251, 0.875], [1.308, 4.414, 7.348], [9.309, 8.938, 5.559], [4.372, 2.772, 3.83], [0.877, 5.182, 1.57], [6.97, 3.034, 3.622], [6.506, 4.453, 1.099], [3.649, 2.27, 1.082], [2.339, 4.089, 3.378], [2.754, 6.28, 8.42], [9.836, 7.995, 9.215], [8.026, 6.654, 1.498], [5.933, 2.401, 6.019], [6.751, 6.293, 9.618], [8.963, 3.823, 2.136], [9.801, 7.96, 3.058], [3.222, 5.34, 5.953], [8.324, 1.362, 6.342], [3.688, 10.129, 5.349], [4.936, 7.34, 5.439], [2.839, 1.818, 7.963], [0.988, 6.956, 6.599], [7.352, 7.316, 3.97]], "Si": [[2.077, 10.029, 5.078], [4.808, 5.838, 5.916], [7.355, 2.474, 6.992], [1.599, 5.499, 3.0], [6.063, 6.888, 8.253], [2.042, 5.838, 7.025], [6.646, 6.042, 0.872], [8.247, 7.768, 2.673], [5.702, 3.205, 4.603]]}}, "structure_relaxed_by_dft": {"cubic_cell_side_angstrom": 10.378, "positions_angstrom": {"Al": [[0.16, 1.551, 3.56], [3.785, 0.537, 0.797], [8.395, 0.238, 1.922], [0.12, 3.658, 1.327], [3.219, 7.876, 8.987], [0.131, 7.541, 5.014], [3.618, 3.461, 2.308], [6.726, 1.002, 9.86], [7.789, 7.902, 5.667], [1.725, 0.363, 8.012], [7.398, 3.208, 1.904], [0.614, 1.202, 0.247], [8.395, 0.047, 5.253], [9.387, 9.66, 9.489], [3.702, 6.487, 1.312]], "La": [[8.901, 4.518, 4.635], [1.554, 8.896, 1.971], [5.232, 8.775, 3.683], [2.209, 2.826, 5.649], [2.81, 3.626, 9.454], [4.945, 10.272, 7.421], [9.386, 6.262, 8.087]], "O": [[2.698, 6.72, 2.76], [7.731, 10.08, 9.39], [6.692, 2.06, 8.425], [7.397, 1.565, 1.136], [7.272, 7.475, 7.357], [0.156, 2.845, 4.713], [0.609, 5.882, 4.205], [6.827, 9.538, 5.413], [2.093, 0.249, 0.348], [0.667, 3.009, 10.124], [4.966, 8.012, 8.578], [5.61, 4.822, 4.948], [8.033, 3.94, 6.838], [5.047, 0.474, 9.922], [3.665, 4.77, 1.06], [5.379, 5.634, 7.458], [1.642, 0.64, 3.82], [0.228, 0.498, 8.941], [1.301, 0.385, 6.295], [9.036, 6.528, 5.77], [8.976, 0.669, 3.593], [1.581, 8.586, 4.56], [2.809, 9.366, 8.187], [2.914, 7.663, 0.298], [7.484, 9.169, 2.255], [0.44, 2.002, 1.914], [3.864, 9.766, 2.141], [5.398, 6.872, 1.536], [9.777, 10.25, 0.861], [1.33, 4.393, 7.346], [9.304, 8.943, 5.57], [4.394, 2.775, 3.796], [0.876, 5.204, 1.577], [6.992, 3.074, 3.63], [6.509, 4.451, 1.101], [3.638, 2.264, 1.078], [2.336, 4.089, 3.365], [2.761, 6.254, 8.421], [9.845, 8.023, 9.202], [8.011, 6.655, 1.505], [5.907, 2.423, 6.004], [6.759, 6.285, 9.618], [8.979, 3.835, 2.127], [9.794, 7.95, 3.063], [3.232, 5.322, 5.966], [8.281, 1.367, 6.345], [3.689, 10.147, 5.353], [4.909, 7.347, 5.481], [2.849, 1.79, 7.935], [1.005, 6.959, 6.621], [7.361, 7.284, 3.987]], "Si": [[2.084, 10.029, 5.072], [4.804, 5.84, 5.93], [7.331, 2.498, 6.989], [1.606, 5.507, 3.001], [6.074, 6.882, 8.261], [2.046, 5.822, 7.03], [6.637, 6.043, 0.876], [8.238, 7.76, 2.69], [5.705, 3.227, 4.593]]}}, "run_times": ["a learned potential's quench at 7 K/ps in LAMMPS, 4 melts to a run, 4 runs (402 atoms): 4,050 to 4,095 s each on 4 vCPUs (AMD EPYC).", "a learned potential's quench of 6 small cells in LAMMPS (82 atoms): 236 s on 4 vCPUs (AMD EPYC).", "r²SCAN relaxation, 6 runs (82 atoms): 30 to 54 s each on 16 vCPUs (Intel Xeon).", "r²SCAN single point, 6 runs (82 atoms): 5 to 12 s each on 16 vCPUs (AMD EPYC, Intel Xeon).", "HSE06 single point, 6 runs (82 atoms): 12 to 36 s each on 16 vCPUs (AMD EPYC, Intel Xeon)."]}